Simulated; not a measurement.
{"series": "Reactions of MoO2F2 in the gas: insertion at Mo–F", "what_changes": "the other molecule", "about": "These values are gathered from the members' own records, and the series may have further members that aren't given here. A pair of members is compared in the methods that have both. The methods disagree on it if two put it in opposite orders, each by more than any stated margin, and it's otherwise too close to tell if one is within that margin. Signs are counted likewise. A percentage is null where the mean size is within the margin. Agreement between methods doesn't show that they're right.", "quantities": [{"quantity": "the reaction's enthalpy at 298 K, in kJ/mol", "methods_and_checks": ["Single points in def2-TZVPD in PySCF, on ωB97X-D3(BJ) structures (or in a few cases ωB97X-V's) that the learned potential OrbMol-v2 proposed, with harmonic thermal terms. Each is one reaction of free molecules in the gas, which was listed by rule, and the pair may react faster in another way. Against measurements on small molecules, ωB97M-V missed three of our five marks. Its reaction enthalpies are off by 7 kJ/mol on average (8%) in 27 cases with no transition metal, which passed, and by 20 (24%) in 14 with one, which missed. Its 16 rates of abstraction are off threefold on average, which passed. Its 12 other rates are off twentyfold, and their changes between like cases by 106%, which missed. The worst are its only two of transition metals: Ti(NMe2)4 with NH3 is ten million times too slow, for no known reason, and Fe(CO)4 with H2, which changes spin, 20,000 times too fast. Its 20 activation energies are off by 7 kJ/mol (42%), which missed. In that order CCSD(T), which lacks that Ti case, is off by 6%, 16%, elevenfold, eightfold and 21%. Four more cases have no calculated rate. Nearly all the rates are of silanes and germanes, and none is of Mo, W, Ru, Rh or Ir, nor of an exchange between centres, a silylation, an addition to an oxo or a transfer of O."], "members": [{"member": "MoO2F2 + SiCl2 → MoO2(SiCl2F)F", "note": "Its own record has doubts.", "ωB97M-V": -152.3, "PW6B95-D3(BJ)": -157.8, "PBE0-D3(BJ)": -167.1, "r²SCAN-D4": -161.1}, {"member": "MoO2F2 + SiF2 → MoO2(SiF3)F", "note": "Its own record has doubts.", "ωB97M-V": -145.9, "PW6B95-D3(BJ)": -153.8, "PBE0-D3(BJ)": -163.2, "r²SCAN-D4": -160.5}, {"member": "MoO2F2 + SiH2 → MoO2(SiH2F)F", "note": "Its own record has doubts.", "ωB97M-V": -228.7, "PW6B95-D3(BJ)": -238.4, "PBE0-D3(BJ)": -243.6, "r²SCAN-D4": -238.0}], "agreement": {"margin": 4.0, "all methods": {"on_each_member's_sign": {"agree": 3, "disagree": 0}, "on_each_pair's_order": {"agree": 2, "disagree": 0, "too_close_to_tell": 1}}, "PW6B95-D3(BJ) against ωB97M-V": {"on_each_member's_sign": {"agree": 3, "disagree": 0}, "on_each_pair's_order": {"agree": 2, "disagree": 0, "too_close_to_tell": 1}, "mean_difference": -7.7, "mean_absolute_difference_as_percent_of_the_mean_size": 4.4, "mean_absolute_difference_in_changes_between_members_as_percent_of_their_mean_size": 5.1}, "PBE0-D3(BJ) against ωB97M-V": {"on_each_member's_sign": {"agree": 3, "disagree": 0}, "on_each_pair's_order": {"agree": 2, "disagree": 0, "too_close_to_tell": 1}, "mean_difference": -15.7, "mean_absolute_difference_as_percent_of_the_mean_size": 8.9, "mean_absolute_difference_in_changes_between_members_as_percent_of_their_mean_size": 3.0}, "r²SCAN-D4 against ωB97M-V": {"on_each_member's_sign": {"agree": 3, "disagree": 0}, "on_each_pair's_order": {"agree": 2, "disagree": 0, "too_close_to_tell": 1}, "mean_difference": -10.9, "mean_absolute_difference_as_percent_of_the_mean_size": 6.2, "mean_absolute_difference_in_changes_between_members_as_percent_of_their_mean_size": 7.0}}}]}